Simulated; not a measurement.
{"material": "R-3 Mo₃Te₄(10-11) on Pmc2₁ ScAlN₂(010) [wurtzite (10-10)]", "family": "metals on semiconductors and insulators", "design": {"substrate": "ScAlN2", "film": "Mo3Te4", "fit": 1}, "method": "One abrupt interface between two stoichiometric slabs in vacuum, at 0 K, with the film strained to the substrate. Indices are on the axes of each space group's standard setting. Each crystal was relaxed beforehand in r²SCAN+rVV10 in VASP. The learned potential PET-MAD ranked its faces and endings, and with D3 chose the arrangement, and but for magnetic metals and some other magnets set the film's thinning and inner displacements and each slab's far face, which DFT holds as they are. r²SCAN+rVV10 in our DFT code (PAW, 480 eV, dipole correction) relaxed up to 6 Å on each side of the interface, and the same atoms of each slab alone, for up to three pairs of endings. The values are those of the pair with the highest work of separation less the cost of its two cuts, which is the potential's less what the bare slabs gain in DFT. Band edges are those of the unstrained bulk crystals in HSE06, plus any spin–orbit shift from r²SCAN in VASP, lined up by the atoms' potentials in each slab's middle, and followed to the interface along any field there.", "check_against_measurements": {"summary": "The barriers were compared with published measurements on 249 pairs, whatever face was measured and with a pair's two barriers related by its measured gap, and were 0.45 eV off for electrons and 0.53 for holes (root mean square), with the largest misses on wide gaps. Their differences between two substrates under one metal beat predicting none, though for electrons only narrowly without the gaps of over 5 eV, but those between two metals on one substrate didn't: they were 0.44 eV off against 0.38, though 70% of those measured at 0.2 eV or more had the right sign. The works were compared with those of 62 pairs, mostly from liquid drops on ceramics or glass and then raised by 28% (the median by which the solid metals' calculated surface energies exceed their liquids' measured surface tensions), and were 0.76 J/m² too high on average, most of all on nitrides, SiC and diamond, and their differences were worse than predicting none (1.04 against 0.54 J/m²). The dipole is unchecked. Where two metals' barriers were calculated to differ by 0.65 eV or more, the measured difference was typically a third of that, so a ranking of metals is the calculation's, and may not hold in real contacts. The 25 electron barriers that were calculated at 0.6 eV or less, with 1.5 eV or more for holes, were 0.5 eV too low on average. About a fifth of the library was added after this comparison: most of its magnets, ordered alloys and semimetals, every crystal of over 24 atoms, and those with Pr, Nd or a noble gas. Eleven electron barriers with those metals, seven of them Cr's, were then 0.77 eV off, or 0.43 without Cr on BN, which was 2.2 eV too low. Three more were stopped unfinished.", "properties": {"electron barrier": {"bar": "missed, with an error in a change of substrate of 0.63 eV, against a bar of 0.40 and 1.31 for predicting no change", "least_change_taken_as_resolved": "0.65 eV"}, "hole barrier": {"bar": "missed, with an error in a change of substrate of 0.80 eV, against a bar of 0.40 and 1.71 for predicting no change", "least_change_taken_as_resolved": "0.8 eV"}}, "failed": {"a barrier's change between two metals on one substrate": "an error of 0.44 eV, against a bar of 0.40 and 0.38 for predicting no change", "work of separation": "an error in a change of 1.04 J/m², against a bar of 0.45 and 0.54 for predicting no change"}}, "known_limit": "Against measurements of liquid metals on crystals with a gap, this method's works of separation did worse than predicting no change. They are those of ideal, clean faces, and can be many times the measured ones, above all on diamond, SiC and nitrides.", "warnings": ["Under this face, ScAlN₂'s ordered cell has planes with unlike shares of Sc and Al, where a random alloy's are alike. So its bare levels and the values belong to this ordering and ending, and needn't be the alloy's.", "ScAlN₂ is a small ordered cell, which stands for a crystal whose mixed atoms are usually disordered. Its gap and band edges may differ from a random one's by a few tenths of an eV.", "Nothing tests how far the two crystals would react in time, or whether this interface could be grown. Other faces, endings or oxygen contents can give very different values."], "substrate": {"formula": "ScAlN2", "space_group": "Pmc2_1", "lattice_lengths_A": [3.322, 5.916, 4.934], "face": "(010)", "cells_in_the_ending": 1, "outer_planes_before_relaxing": "ScN, AlN at 1.0 Å, AlN at 2.8 Å", "on_the_relaxed_bare_face": "each element's outermost atom lies at a depth of 0.0 Å for Sc, 0.0 Å for N and 0.9 Å for Al", "hse06_gap_eV": 4.21, "r2scan_rvv10_gap_without_spin_orbit_coupling_eV": 3.37, "spin_orbit_coupling_included": false, "bare_ionisation_energy_eV": 4.51, "bare_electron_affinity_eV": 0.3}, "film": {"formula": "Mo3Te4", "space_group": "R-3", "lattice_lengths_A": [10.278, 10.278, 11.773], "face": "(10-11)", "cells_in_the_ending": 1, "outer_planes_before_relaxing": "Te, MoTe at 0.8 Å, Te at 1.0 Å, MoTe at 2.0 Å", "on_the_relaxed_bare_face": "each element's outermost atom lies at a depth of 0.0 Å for Te and 0.9 Å for Mo", "note": "The lattice lengths are the unstrained crystal's, and the bare levels the strained film's.", "bare_work_function_eV": 4.99}, "fit": "2 cells of Mo₃Te₄(10-11) on 6 of ScAlN₂(010), with [10-1-2] along [001], in 98.3 Å² and 248 atoms; the film is strained by +0.3% and −3.0% in the plane and +0.8% along its normal", "values": {"electron_barrier_eV": 2.8, "hole_barrier_eV": 1.41, "work_of_separation_J_per_m2": 1.2, "shortest_distance_across_A": 2.08, "interface_dipole_eV": 1.89}, "standard_errors": {}, "definitions": {"electron_barrier_eV": "The substrate's conduction edge less the Fermi level.", "hole_barrier_eV": "The Fermi level less the substrate's valence edge.", "work_of_separation_J_per_m2": "The energy to part the interface into two relaxed slabs, with the film still strained.", "shortest_distance_across_A": "The shortest distance between an atom of the substrate and one of the film.", "interface_dipole_eV": "How far joining raises the film's levels against the substrate's, from where a common vacuum level puts them."}, "search": ["the learned potential PET-MAD, with D3's dispersion, relaxed 32 placings, and has a work of separation of 1.37 J/m² for this one", "ScAlN₂ ends, before relaxing and in one cell of its face, in ScN, AlN at 1.0 Å, AlN at 2.8 Å", "Mo₃Te₄ ends, before relaxing and in one cell of its face, in Te, MoTe at 0.8 Å, Te at 1.0 Å, MoTe at 2.0 Å", "ScAlN₂'s indices are on its ordered cell's axes, and its (010) is the (10-10) face of its parent wurtzite"], "other_endings": [], "bonding": "shortest distance across 2.08 Å (Te–N, the film's atom first); contacts within 1.17 times their covalent radii and 0.7 Å of both atoms' shortest: Te–N 1.0 per nm² at 2.08 Å, Mo–N 1.0 per nm² at 2.43 Å, Te–Sc 9.2 per nm² at 2.81–3.53 Å", "structure": {"cell_A": [[0.0, 9.868, 0.0], [-9.965, 0.0, 0.0], [0.0, 0.0, 50.4]], "symbols": "Sc N Al N N Al N Sc Sc N Al N N Al N Sc Sc N Al N N Al N Sc Sc N Al N N Al N Sc Sc N Al N N Al N Sc Sc N Al N N Al N Sc Sc N Al N N Al N Sc Sc N Al N N Al N Sc Sc N Al N N Al N Sc Sc N Al N N Al N Sc Sc N Al N N Al N Sc Sc N Al N N Al N Sc Sc N Al N N Al N Sc Sc N Al N N Al N Sc Sc N Al N N Al N Sc Sc N Al N N Al N Sc Sc N Al N N Al N Sc Sc N Al N N Al N Sc Sc N Al N N Al N Sc Sc N Al N N Al N Sc Sc N Al N N Al N Sc Sc N Al N N Al N Sc Sc N Al N N Al N Sc Sc N Al N N Al N Sc Te Te Mo Te Te Mo Mo Mo Mo Te Te Mo Te Te Te Te Mo Te Te Mo Mo Mo Mo Te Te Mo Te Te Te Te Mo Te Te Mo Mo Mo Mo Te Te Mo Te Te Te Te Mo Te Te Mo Mo Mo Mo Te Te Mo Te Te", "substrate_atoms": 192, "positions_from_the_learned_potential_A": [[-6.65, 9.84, 7.31], [-6.65, 2.86, 7.33], [-4.99, 2.43, 8.17], [-4.99, 0.51, 8.31], [-4.99, 2.97, 9.98], [-4.99, 4.84, 10.1], [-6.65, 0.31, 11.01], [-6.65, 2.47, 11.05], [-6.64, 0.0, 13.12], [-6.64, 2.77, 13.17], [-4.98, 2.38, 14.1], [-4.98, 0.5, 14.22], [-4.98, 2.96, 15.87], [-4.98, 4.84, 15.99], [-6.64, 0.31, 16.92], [-6.64, 2.47, 16.96], [-6.64, 0.0, 19.04], [-6.64, 2.77, 19.09], [-4.98, 2.38, 20.01], [-4.98, 0.5, 20.13], [-4.98, 2.96, 21.78], [-4.98, 4.84, 21.9], [-6.64, 0.31, 22.83], [-6.64, 2.47, 22.88], [-6.64, 9.87, 24.94], [-6.63, 2.78, 24.98], [-4.99, 2.39, 25.92], [-4.97, 0.51, 25.96], [-5.06, 2.96, 27.72], [-5.0, 4.87, 27.83], [-6.62, 0.14, 28.55], [-6.65, 2.17, 28.77], [-6.65, 4.9, 7.31], [-6.65, 7.8, 7.33], [-4.99, 7.37, 8.17], [-4.99, 5.45, 8.31], [-4.99, 7.9, 9.98], [-4.99, 9.78, 10.1], [-6.65, 5.24, 11.01], [-6.65, 7.41, 11.05], [-6.64, 4.94, 13.12], [-6.64, 7.71, 13.17], [-4.98, 7.31, 14.1], [-4.98, 5.43, 14.22], [-4.98, 7.9, 15.87], [-4.98, 9.78, 15.99], [-6.64, 5.24, 16.92], [-6.64, 7.4, 16.96], [-6.64, 4.94, 19.04], [-6.64, 7.71, 19.09], [-4.98, 7.31, 20.01], [-4.98, 5.43, 20.13], [-4.98, 7.9, 21.78], [-4.98, 9.78, 21.9], [-6.64, 5.24, 22.83], [-6.64, 7.4, 22.88], [-6.63, 4.93, 24.93], [-6.64, 7.7, 25.0], [-4.97, 7.3, 25.9], [-4.98, 5.42, 26.04], [-4.92, 7.89, 27.66], [-4.89, 9.79, 27.73], [-6.68, 5.51, 28.58], [-6.63, 7.76, 28.75], [-3.33, 9.84, 7.31], [-3.33, 2.86, 7.33], [-1.67, 2.43, 8.17], [-1.67, 0.51, 8.31], [-1.67, 2.97, 9.98], [-1.67, 4.84, 10.1], [-3.33, 0.31, 11.01], [-3.33, 2.47, 11.05], [-3.32, 0.0, 13.12], [-3.32, 2.77, 13.17], [-1.66, 2.38, 14.1], [-1.66, 0.5, 14.22], [-1.66, 2.96, 15.87], [-1.66, 4.84, 15.99], [-3.32, 0.31, 16.92], [-3.32, 2.47, 16.96], [-3.32, 0.0, 19.04], [-3.32, 2.77, 19.09], [-1.66, 2.38, 20.01], [-1.66, 0.5, 20.13], [-1.66, 2.96, 21.78], [-1.66, 4.84, 21.9], [-3.32, 0.31, 22.83], [-3.32, 2.47, 22.88], [-3.29, 0.01, 24.94], [-3.32, 2.77, 25.0], [-1.66, 2.38, 25.92], [-1.61, 0.5, 26.04], [-1.69, 2.99, 27.68], [-1.69, 4.87, 27.86], [-3.29, 0.44, 28.55], [-3.34, 2.47, 28.75], [-3.33, 4.9, 7.31], [-3.33, 7.8, 7.33], [-1.67, 7.37, 8.17], [-1.67, 5.45, 8.31], [-1.67, 7.9, 9.98], [-1.67, 9.78, 10.1], [-3.33, 5.24, 11.01], [-3.33, 7.41, 11.05], [-3.32, 4.94, 13.12], [-3.32, 7.71, 13.17], [-1.66, 7.31, 14.1], [-1.66, 5.43, 14.22], [-1.66, 7.9, 15.87], [-1.66, 9.78, 15.99], [-3.32, 5.24, 16.92], [-3.32, 7.4, 16.96], [-3.32, 4.94, 19.04], [-3.32, 7.71, 19.09], [-1.66, 7.31, 20.01], [-1.66, 5.43, 20.13], [-1.66, 7.9, 21.78], [-1.66, 9.78, 21.9], [-3.32, 5.24, 22.83], [-3.32, 7.4, 22.88], [-3.32, 4.93, 24.95], [-3.31, 7.71, 24.99], [-1.66, 7.32, 25.95], [-1.7, 5.45, 26.07], [-1.63, 7.91, 27.74], [-1.61, 9.82, 27.84], [-3.41, 5.26, 28.86], [-3.32, 7.38, 28.81], [-0.01, 9.84, 7.31], [-0.01, 2.86, 7.33], [-8.31, 2.43, 8.17], [-8.31, 0.51, 8.31], [-8.31, 2.97, 9.98], [-8.31, 4.84, 10.1], [-0.0, 0.31, 11.01], [-0.0, 2.47, 11.05], [0.0, 0.0, 13.12], [0.0, 2.77, 13.17], [-8.3, 2.38, 14.1], [-8.3, 0.5, 14.22], [-8.3, 2.96, 15.87], [-8.3, 4.84, 15.99], [0.0, 0.31, 16.92], [0.0, 2.47, 16.96], [0.0, 0.0, 19.04], [0.0, 2.77, 19.09], [-8.3, 2.38, 20.01], [-8.3, 0.5, 20.13], [-8.3, 2.96, 21.78], [-8.3, 4.84, 21.9], [0.0, 0.31, 22.83], [0.0, 2.47, 22.88], [-9.96, 9.86, 24.93], [-9.96, 2.8, 25.0], [-8.29, 2.39, 25.9], [-8.32, 0.52, 26.01], [-8.2, 2.98, 27.68], [-8.32, 4.89, 27.74], [-9.86, 0.48, 28.84], [-9.93, 2.62, 28.68], [-0.01, 4.9, 7.31], [-0.01, 7.8, 7.33], [-8.31, 7.37, 8.17], [-8.31, 5.45, 8.31], [-8.31, 7.9, 9.98], [-8.31, 9.78, 10.1], [-0.0, 5.24, 11.01], [-0.0, 7.41, 11.05], [0.0, 4.94, 13.12], [0.0, 7.71, 13.17], [-8.3, 7.31, 14.1], [-8.3, 5.43, 14.22], [-8.3, 7.9, 15.87], [-8.3, 9.78, 15.99], [0.0, 5.24, 16.92], [0.0, 7.4, 16.96], [0.0, 4.94, 19.04], [0.0, 7.71, 19.09], [-8.3, 7.31, 20.01], [-8.3, 5.43, 20.13], [-8.3, 7.9, 21.78], [-8.3, 9.78, 21.9], [0.0, 5.24, 22.83], [0.0, 7.4, 22.88], [-0.03, 4.96, 24.95], [-0.01, 7.69, 24.99], [-8.32, 7.31, 25.91], [-8.3, 5.43, 25.97], [-8.38, 7.9, 27.68], [-8.35, 9.79, 27.78], [-9.95, 5.21, 28.61], [-9.96, 7.26, 28.82], [-8.01, 1.43, 43.09], [-9.79, 7.86, 42.44], [-0.44, 0.6, 42.11], [-1.12, 3.25, 42.16], [-2.99, 0.04, 41.27], [-8.24, 9.59, 40.93], [-8.85, 2.34, 40.65], [-0.66, 8.88, 40.04], [-1.29, 1.68, 39.79], [-6.55, 1.31, 39.47], [-8.42, 8.01, 38.6], [-9.1, 0.77, 38.51], [-9.75, 3.4, 38.3], [-1.64, 9.79, 37.65], [-7.93, 1.01, 35.94], [-9.75, 7.41, 35.36], [-0.48, 0.16, 35.1], [-1.21, 2.78, 35.03], [-3.06, 9.4, 34.33], [-8.33, 9.18, 33.72], [-8.99, 1.88, 33.58], [-0.78, 8.39, 33.04], [-1.5, 1.15, 32.77], [-6.9, 0.99, 32.03], [-8.62, 7.54, 31.47], [-9.51, 0.33, 31.2], [-0.07, 3.05, 31.43], [-2.0, 9.21, 30.85], [-3.03, 6.36, 43.09], [-4.81, 2.92, 42.44], [-5.42, 5.53, 42.11], [-6.1, 8.18, 42.16], [-7.97, 4.98, 41.27], [-3.25, 4.65, 40.93], [-3.87, 7.27, 40.65], [-5.64, 3.95, 40.04], [-6.28, 6.62, 39.79], [-1.57, 6.25, 39.47], [-3.44, 3.07, 38.6], [-4.11, 5.71, 38.51], [-4.77, 8.34, 38.3], [-6.62, 4.86, 37.65], [-2.95, 5.94, 35.94], [-4.86, 2.48, 35.32], [-5.5, 5.11, 35.06], [-6.21, 7.73, 34.92], [-8.06, 4.52, 34.2], [-3.34, 4.2, 33.8], [-3.99, 6.79, 33.56], [-5.77, 3.5, 32.98], [-6.43, 6.07, 32.65], [-1.74, 5.84, 32.27], [-3.68, 2.46, 31.63], [-4.21, 5.16, 31.35], [-4.96, 7.89, 31.26], [-6.76, 4.59, 30.46]], "relaxed_positions_A": [[-6.65, 9.84, 7.31], [-6.65, 2.86, 7.33], [-4.99, 2.43, 8.17], [-4.99, 0.51, 8.31], [-4.99, 2.97, 9.98], [-4.99, 4.84, 10.1], [-6.65, 0.31, 11.01], [-6.65, 2.47, 11.05], [-6.64, 0.0, 13.12], [-6.64, 2.77, 13.17], [-4.98, 2.38, 14.1], [-4.98, 0.5, 14.22], [-4.98, 2.96, 15.87], [-4.98, 4.84, 15.99], [-6.64, 0.31, 16.92], [-6.64, 2.47, 16.96], [-6.64, 0.0, 19.04], [-6.64, 2.77, 19.09], [-4.98, 2.38, 20.01], [-4.98, 0.5, 20.13], [-4.98, 2.96, 21.78], [-4.98, 4.84, 21.9], [-6.64, 0.31, 22.83], [-6.64, 2.47, 22.88], [-6.65, 9.87, 24.94], [-6.64, 2.78, 24.98], [-4.99, 2.38, 25.92], [-4.97, 0.51, 25.96], [-5.07, 2.95, 27.74], [-4.99, 4.86, 27.83], [-6.62, 0.15, 28.55], [-6.65, 2.16, 28.8], [-6.65, 4.9, 7.31], [-6.65, 7.8, 7.33], [-4.99, 7.37, 8.17], [-4.99, 5.45, 8.31], [-4.99, 7.9, 9.98], [-4.99, 9.78, 10.1], [-6.65, 5.24, 11.01], [-6.65, 7.41, 11.05], [-6.64, 4.94, 13.12], [-6.64, 7.71, 13.17], [-4.98, 7.31, 14.1], [-4.98, 5.43, 14.22], [-4.98, 7.9, 15.87], [-4.98, 9.78, 15.99], [-6.64, 5.24, 16.92], [-6.64, 7.4, 16.96], [-6.64, 4.94, 19.04], [-6.64, 7.71, 19.09], [-4.98, 7.31, 20.01], [-4.98, 5.43, 20.13], [-4.98, 7.9, 21.78], [-4.98, 9.78, 21.9], [-6.64, 5.24, 22.83], [-6.64, 7.4, 22.88], [-6.63, 4.93, 24.93], [-6.64, 7.71, 25.0], [-4.98, 7.3, 25.9], [-4.98, 5.41, 26.05], [-4.93, 7.89, 27.66], [-4.9, 9.79, 27.73], [-6.67, 5.49, 28.61], [-6.63, 7.77, 28.78], [-3.33, 9.84, 7.31], [-3.33, 2.86, 7.33], [-1.67, 2.43, 8.17], [-1.67, 0.51, 8.31], [-1.67, 2.97, 9.98], [-1.67, 4.84, 10.1], [-3.33, 0.31, 11.01], [-3.33, 2.47, 11.05], [-3.32, 0.0, 13.12], [-3.32, 2.77, 13.17], [-1.66, 2.38, 14.1], [-1.66, 0.5, 14.22], [-1.66, 2.96, 15.87], [-1.66, 4.84, 15.99], [-3.32, 0.31, 16.92], [-3.32, 2.47, 16.96], [-3.32, 0.0, 19.04], [-3.32, 2.77, 19.09], [-1.66, 2.38, 20.01], [-1.66, 0.5, 20.13], [-1.66, 2.96, 21.78], [-1.66, 4.84, 21.9], [-3.32, 0.31, 22.83], [-3.32, 2.47, 22.88], [-3.29, 0.01, 24.94], [-3.32, 2.78, 25.0], [-1.66, 2.38, 25.92], [-1.62, 0.5, 26.04], [-1.68, 2.98, 27.68], [-1.69, 4.87, 27.85], [-3.3, 0.45, 28.55], [-3.34, 2.48, 28.75], [-3.33, 4.9, 7.31], [-3.33, 7.8, 7.33], [-1.67, 7.37, 8.17], [-1.67, 5.45, 8.31], [-1.67, 7.9, 9.98], [-1.67, 9.78, 10.1], [-3.33, 5.24, 11.01], [-3.33, 7.41, 11.05], [-3.32, 4.94, 13.12], [-3.32, 7.71, 13.17], [-1.66, 7.31, 14.1], [-1.66, 5.43, 14.22], [-1.66, 7.9, 15.87], [-1.66, 9.78, 15.99], [-3.32, 5.24, 16.92], [-3.32, 7.4, 16.96], [-3.32, 4.94, 19.04], [-3.32, 7.71, 19.09], [-1.66, 7.31, 20.01], [-1.66, 5.43, 20.13], [-1.66, 7.9, 21.78], [-1.66, 9.78, 21.9], [-3.32, 5.24, 22.83], [-3.32, 7.4, 22.88], [-3.33, 4.93, 24.95], [-3.32, 7.71, 24.99], [-1.66, 7.31, 25.94], [-1.7, 5.44, 26.05], [-1.63, 7.89, 27.73], [-1.63, 9.82, 27.84], [-3.39, 5.25, 28.82], [-3.32, 7.35, 28.78], [-0.01, 9.84, 7.31], [-0.01, 2.86, 7.33], [-8.31, 2.43, 8.17], [-8.31, 0.51, 8.31], [-8.31, 2.97, 9.98], [-8.31, 4.84, 10.1], [-0.0, 0.31, 11.01], [-0.0, 2.47, 11.05], [0.0, 0.0, 13.12], [0.0, 2.77, 13.17], [-8.3, 2.38, 14.1], [-8.3, 0.5, 14.22], [-8.3, 2.96, 15.87], [-8.3, 4.84, 15.99], [0.0, 0.31, 16.92], [0.0, 2.47, 16.96], [0.0, 0.0, 19.04], [0.0, 2.77, 19.09], [-8.3, 2.38, 20.01], [-8.3, 0.5, 20.13], [-8.3, 2.96, 21.78], [-8.3, 4.84, 21.9], [0.0, 0.31, 22.83], [0.0, 2.47, 22.88], [-9.96, 9.85, 24.93], [-9.96, 2.8, 25.0], [-8.29, 2.39, 25.91], [-8.33, 0.51, 26.02], [-8.2, 2.97, 27.7], [-8.32, 4.88, 27.76], [-9.88, 0.46, 28.83], [-9.93, 2.59, 28.69], [-0.01, 4.9, 7.31], [-0.01, 7.8, 7.33], [-8.31, 7.37, 8.17], [-8.31, 5.45, 8.31], [-8.31, 7.9, 9.98], [-8.31, 9.78, 10.1], [-0.0, 5.24, 11.01], [-0.0, 7.41, 11.05], [0.0, 4.94, 13.12], [0.0, 7.71, 13.17], [-8.3, 7.31, 14.1], [-8.3, 5.43, 14.22], [-8.3, 7.9, 15.87], [-8.3, 9.78, 15.99], [0.0, 5.24, 16.92], [0.0, 7.4, 16.96], [0.0, 4.94, 19.04], [0.0, 7.71, 19.09], [-8.3, 7.31, 20.01], [-8.3, 5.43, 20.13], [-8.3, 7.9, 21.78], [-8.3, 9.78, 21.9], [0.0, 5.24, 22.83], [0.0, 7.4, 22.88], [-0.02, 4.95, 24.95], [-0.0, 7.7, 24.99], [-8.31, 7.3, 25.92], [-8.29, 5.43, 25.99], [-8.37, 7.89, 27.7], [-8.36, 9.78, 27.79], [-9.96, 5.24, 28.61], [-9.96, 7.28, 28.82], [-8.04, 1.41, 43.17], [-9.82, 7.84, 42.52], [-0.47, 0.58, 42.19], [-1.15, 3.23, 42.24], [-3.02, 0.02, 41.35], [-8.26, 9.57, 41.01], [-8.88, 2.32, 40.73], [-0.69, 8.86, 40.12], [-1.32, 1.66, 39.87], [-6.58, 1.3, 39.54], [-8.45, 7.99, 38.68], [-9.12, 0.75, 38.59], [-9.78, 3.39, 38.38], [-1.67, 9.78, 37.73], [-7.96, 0.99, 36.02], [-9.78, 7.4, 35.43], [-0.52, 0.16, 35.18], [-1.25, 2.77, 35.08], [-3.08, 9.4, 34.37], [-8.35, 9.17, 33.79], [-9.02, 1.87, 33.65], [-0.79, 8.39, 33.11], [-1.48, 1.12, 32.8], [-6.89, 0.96, 32.11], [-8.59, 7.56, 31.54], [-9.48, 0.35, 31.22], [0.02, 3.05, 31.46], [-1.94, 9.12, 30.86], [-3.05, 6.35, 43.17], [-4.83, 2.9, 42.52], [-5.45, 5.51, 42.19], [-6.13, 8.16, 42.24], [-8.0, 4.96, 41.35], [-3.28, 4.63, 41.01], [-3.9, 7.26, 40.73], [-5.67, 3.93, 40.12], [-6.31, 6.6, 39.87], [-1.6, 6.23, 39.54], [-3.46, 3.06, 38.68], [-4.14, 5.69, 38.59], [-4.79, 8.32, 38.38], [-6.65, 4.84, 37.73], [-2.98, 5.92, 36.02], [-4.93, 2.48, 35.36], [-5.53, 5.12, 35.11], [-6.22, 7.74, 34.99], [-8.05, 4.52, 34.23], [-3.37, 4.21, 33.85], [-3.98, 6.78, 33.61], [-5.76, 3.5, 33.01], [-6.4, 6.09, 32.7], [-1.7, 5.78, 32.32], [-3.64, 2.47, 31.66], [-4.19, 5.17, 31.41], [-4.87, 7.9, 31.28], [-6.78, 4.6, 30.49]], "largest_force_eV_per_A": 0.071}, "run_times": ["structure search with the learned potential PET-MAD and D3 (248 atoms): 438 s on 16 vCPUs (Intel Xeon).", "r²SCAN+rVV10 potentials and edges of a bulk crystal in our DFT code (8 atoms): 4 s on 16 vCPUs (AMD EPYC).", "HSE06 band edges of a bulk crystal in our DFT code (8 atoms): 5 s on 16 vCPUs (AMD EPYC).", "r²SCAN+rVV10 relaxation of a slab in our DFT code, 3 runs (56 to 248 atoms): 76 to 921 s each on 16 vCPUs (AMD EPYC).", "r²SCAN+rVV10 single point of a slab in our DFT code (248 atoms): 677 s on 60 vCPUs (AMD EPYC).", "r²SCAN+rVV10 single point of a slab in our DFT code, 2 runs (56 to 192 atoms): 52 to 193 s each on 16 vCPUs (AMD EPYC)."]}